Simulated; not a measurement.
{"formula": "Ba6Mn5OS15", "space_group": "C222_1", "property": "band gap", "method": {"name": "HSE06, without phonons or spin–orbit coupling", "program": "dft", "known_error": "In our tests on 44 magnetic insulators of 3d metals, HSE06 missed the measured gap, mostly an edge of absorption, by 0.7 eV on average, and was usually too wide."}, "notes": ["Whether the gap is direct is judged in the zone of the magnetic cell, which is twice as large as the crystal's primitive cell and folds its bands.", "HSE06 can hold up moments and open a false gap in a compound that is really a metal, as many with one d electron or a mixed valence are.", "The remaining notes are on the crystal's structure and ground state.", "r²SCAN can choose the wrong magnetic order, or give one to a crystal that really has none."], "caution": "The crystal's structure or ground state is in some doubt; see the notes after the results.", "structure": {"cell": {"a": 6.611, "b": 15.555, "c": 23.623}, "sites": [["Ba", "8c", 0.2012, 0.1426, 0.0229], ["Ba", "8c", 0.2077, 0.0969, 0.8215], ["Ba", "8c", 0.2136, 0.387, 0.827], ["Mn", "4a", 0.6999, 0, 0], ["Mn", "8c", 0.1916, 0.2496, 0.1933], ["Mn", "8c", 0.203, 0.3748, 0.0926], ["O", "4b", 0, 0.2518, 0.25], ["S", "4b", 0, 0.7573, 0.25], ["S", "8c", 0.039, 0.4818, 0.4291], ["S", "8c", 0.0331, 0.265, 0.3842], ["S", "8c", 0.0587, 0.0185, 0.5717], ["S", "8c", 0.0751, 0.2345, 0.6143], ["S", "8c", 0.1997, 0.4091, 0.1898], ["S", "8c", 0.212, 0.1024, 0.1901], ["S", "8c", 0.2011, 0.3481, 0.9949]], "relaxed_in": "r²SCAN", "starting_structure": "a guess, made by putting other elements into another crystal's structure, and relaxing or resizing it with learned potentials"}, "values": {"band_gap_eV": 0.53, "gap_type": "indirect", "least_direct_gap_eV": 0.59}, "ground_state": {"method": "r²SCAN", "program": "dft", "energy_above_hull_meV_per_atom": 50, "band_gap_eV": 0.33, "magnetic_order": "antiferromagnetic"}, "notes_on_the_results": {"notes": ["The remaining notes are on the crystal's structure and ground state.", "In its magnetic order, a distortion shifts atoms by up to 0.01 Å, which is averaged out in the structure that is given."]}, "run_times": {"this_property": ["HSE06 single point with band energies, 2 runs (108 atoms, 3 k-points, bands at 2 k-points, spin-polarised): 8.9 to 12 min each on 32 vCPUs (Intel Xeon).", "PBEsol+U single point, 6 runs (108 atoms, 3 k-points, spin-polarised): 34 to 94 s each on 16 vCPUs, summing to 4.9 min.", "PBEsol+U search for the lowest filling of the orbitals (108 atoms, 3 k-points, spin-polarised, light settings): 79 s on 16 vCPUs (AMD EPYC).", "Together these used 13 vCPU-hours."]}}